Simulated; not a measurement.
{"series": "Adsorption of the methylaluminium chlorides on hydroxylated rutile SnO₂(110), with 4.7 terminal OH and 4.7 bridging OH per nm², beyond DFT", "what_changes": "the number of Cl", "about": "These values are gathered from the members' own records, and the series may have further members that aren't given here. A pair of members is compared in the methods that have both. The methods disagree on it if two put it in opposite orders, each by more than any stated margin, and it's otherwise too close to tell if one is within that margin. Signs are counted likewise. A percentage is null where the mean size is within the margin. Agreement between methods doesn't show that they're right.", "quantities": [{"quantity": "adsorption energy, in eV", "methods_and_checks": ["Plane-wave PAW DFT, with one adsorbate in a periodic slab's cell. A learned potential proposed the poses, r²SCAN+rVV10 relaxed the best, and the other functionals took its lowest structure, which they relaxed again on metals and left as it was elsewhere, so another form may be lower in them. Each value is for the lowest structure found in which the adsorbate stays whole, counted from the clean slab and the free adsorbate, and is negative for binding. A member that reacted in every start, or in effect in its lowest structure, is missing. Reactions weren't searched for and no barrier was calculated, so a member with no remark on a lower product may be only metastable too. Members can also differ in their cell, as each one's coverage shows, and unlike surfaces in their slab's thickness and in how fully they're ended. The methods beyond DFT are single points on r²SCAN+rVV10's structures. The RPA takes the whole slab and PBEsol's orbitals, and rSE adds renormalised single excitations. A CCSD(T)-corrected value is RPA+rSE's on the slab, or failing that r²SCAN+rVV10's, plus CCSD(T)'s difference from it on a capped cluster."], "members": [{"member": "AlMe2Cl", "note": "0.8 per nm²; Al bonded to the surface's O at 1.85 Å, hydrogen-bonded, with 1 O–H bond of the slab opened; counted from the monomer, though its vapour can be largely dimers; the search also met a lower product of a reaction, at -2.64 eV in r²SCAN+rVV10; that product may have a partly filled band, so its energy may depend more than usual on the coverage; in r²SCAN+rVV10 its class is unchecked against measurements; its own record has a doubt; in RPA+rSE its class is unchecked against measurements", "RPA+rSE": -1.77, "RPA": -1.59, "r²SCAN+rVV10": -1.87, "rev-vdW-DF2": -1.59, "RPBE-D3": -1.48, "HSE06-D3": -1.97, "ωB97M-V": -1.87}, {"member": "AlCl3", "note": "0.8 per nm²; Al bonded to the surface's O at 1.78 Å, hydrogen-bonded, with 1 O–H bond of the slab opened; counted from the monomer, though its vapour can be largely dimers; in r²SCAN+rVV10 its class is unchecked against measurements; in RPA+rSE its class is unchecked against measurements", "RPA+rSE": -2.08, "RPA": -2.01, "r²SCAN+rVV10": -2.27, "rev-vdW-DF2": -1.93, "RPBE-D3": -1.77, "HSE06-D3": -2.45, "ωB97M-V": -2.3}], "agreement": {"margin": 0.05, "all methods": {"on_each_member's_sign": {"agree": 2, "disagree": 0}, "on_each_pair's_order": {"agree": 1, "disagree": 0}}, "RPA against RPA+rSE": {"on_each_member's_sign": {"agree": 2, "disagree": 0}, "on_each_pair's_order": {"agree": 1, "disagree": 0}, "mean_difference": 0.125, "mean_absolute_difference_as_percent_of_the_mean_size": 6.5, "mean_absolute_difference_in_changes_between_members_as_percent_of_their_mean_size": 35.5}, "r²SCAN+rVV10 against RPA+rSE": {"on_each_member's_sign": {"agree": 2, "disagree": 0}, "on_each_pair's_order": {"agree": 1, "disagree": 0}, "mean_difference": -0.145, "mean_absolute_difference_as_percent_of_the_mean_size": 7.5, "mean_absolute_difference_in_changes_between_members_as_percent_of_their_mean_size": 29.0}, "rev-vdW-DF2 against RPA+rSE": {"on_each_member's_sign": {"agree": 2, "disagree": 0}, "on_each_pair's_order": {"agree": 1, "disagree": 0}, "mean_difference": 0.165, "mean_absolute_difference_as_percent_of_the_mean_size": 8.6, "mean_absolute_difference_in_changes_between_members_as_percent_of_their_mean_size": 9.7}, "RPBE-D3 against RPA+rSE": {"on_each_member's_sign": {"agree": 2, "disagree": 0}, "on_each_pair's_order": {"agree": 1, "disagree": 0}, "mean_difference": 0.3, "mean_absolute_difference_as_percent_of_the_mean_size": 15.6, "mean_absolute_difference_in_changes_between_members_as_percent_of_their_mean_size": 6.5}, "HSE06-D3 against RPA+rSE": {"on_each_member's_sign": {"agree": 2, "disagree": 0}, "on_each_pair's_order": {"agree": 1, "disagree": 0}, "mean_difference": -0.285, "mean_absolute_difference_as_percent_of_the_mean_size": 14.8, "mean_absolute_difference_in_changes_between_members_as_percent_of_their_mean_size": 54.8}, "ωB97M-V against RPA+rSE": {"on_each_member's_sign": {"agree": 2, "disagree": 0}, "on_each_pair's_order": {"agree": 1, "disagree": 0}, "mean_difference": -0.16, "mean_absolute_difference_as_percent_of_the_mean_size": 8.3, "mean_absolute_difference_in_changes_between_members_as_percent_of_their_mean_size": 38.7}}}]}